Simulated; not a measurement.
{"material": "Pbcn BiVO₄(010) on Cmcm Ca₃VN₃(100)", "family": "junctions of semiconductors and insulators", "design": {"substrate": "Ca3VN3", "film": "BiVO4 Pbcn", "fit": 1}, "method": "One abrupt interface between two stoichiometric slabs in vacuum, at 0 K, with the film strained to the substrate. Indices are on the axes of each space group's standard setting. Each crystal was relaxed beforehand in r²SCAN+rVV10 in VASP. The learned potential PET-MAD ranked its faces and endings, and with D3 chose the arrangement, and but for magnetic metals and some other magnets set the film's thinning and inner displacements and each slab's far face, which DFT holds as they are. r²SCAN+rVV10 in our DFT code (PAW, 480 eV, dipole correction) relaxed up to 6 Å on each side of the interface, and the same atoms of each slab alone, for up to three pairs of endings. The values are those of the pair with the highest work of separation less the cost of its two cuts, which is the potential's less what the bare slabs gain in DFT. Band edges are those of the unstrained bulk crystals in HSE06, plus any spin–orbit shift, lined up by the atoms' potentials in each slab's middle, and followed to the interface along any field there. The spin–orbit shifts of BiVO₄ are HSE06's own, on that build. They're how far the whole zone's edges move, against the mean potential, when the coupling is turned on.", "check_against_measurements": {"summary": "The valence offsets were compared with published measurements on 103 pairs, whatever face was measured, and the conduction offsets on 40, many of them derived from measured gaps. They were 0.91 and 0.93 eV off (root mean square). Half of the valence offsets were within 0.38 eV, but 19 missed by over 1 eV, and the worst by 3.9 eV. Sorted afterwards, those with a face that is said to be made neutral by a partly filled plane, or with a warning of a field, did no better than predicting no change, and those with a gap of over 6 eV were about 1.2 eV off. The work and the dipole are unchecked. About a fifth of the library was added after this comparison: most of its magnets, ordered alloys and semimetals, every crystal of over 24 atoms, and those with Pr, Nd or a noble gas.", "properties": {"valence offset": {"bar": "missed, with a mean error in a change of 0.92 eV, against a bar of 0.35 and 1.76 for predicting no change", "least_change_taken_as_resolved": "0.95 eV"}, "conduction offset": {"bar": "missed, with a mean error in a change of 0.70 eV, against a bar of 0.35 and 1.42 for predicting no change", "least_change_taken_as_resolved": "0.95 eV"}}}, "warnings": ["Nothing tests how far the two crystals would react in time, or whether this interface could be grown. Other faces, endings or oxygen contents can give very different values."], "caution": "Some of these results are doubtful; see the notes after them.", "substrate": {"formula": "Ca3VN3", "space_group": "Cmcm", "lattice_lengths_A": [8.495, 10.317, 5.046], "face": "(100)", "cells_in_the_ending": 1, "outer_planes_before_relaxing": "Ca₂N₂, Ca₂V₂N₂ at 1.8 Å", "on_the_relaxed_bare_face": "each element's outermost atom lies at a depth of 0.0 Å for Ca, 0.3 Å for N and 1.8 Å for V", "hse06_gap_eV": 1.91, "r2scan_rvv10_gap_without_spin_orbit_coupling_eV": 1.05, "spin_orbit_coupling_included": false, "bare_ionisation_energy_eV": 2.72, "bare_electron_affinity_eV": 0.81}, "film": {"formula": "BiVO4", "space_group": "Pbcn", "lattice_lengths_A": [5.014, 11.925, 5.257], "face": "(010)", "cells_in_the_ending": 1, "outer_planes_before_relaxing": "O₂, BiV at 1.0 Å, O₂ at 1.9 Å, O₂ at 2.7 Å", "on_the_relaxed_bare_face": "each element's outermost atom lies at a depth of 0.0 Å for O, 1.0 Å for Bi and 1.0 Å for V", "note": "The lattice lengths are the unstrained crystal's, and the bare levels the strained film's.", "hse06_gap_eV": 3.38, "r2scan_rvv10_gap_without_spin_orbit_coupling_eV": 2.7, "spin_orbit_coupling_included": true, "bare_ionisation_energy_eV": 8.11, "bare_electron_affinity_eV": 4.73}, "fit": "2 cells of BiVO₄(010) on 1 of Ca₃VN₃(100), with [100] along [001], in 52.1 Å² and 180 atoms; the film is strained by +0.7% and −1.9% in the plane and +0.4% along its normal", "values": {"valence_offset_eV": -2.6, "conduction_offset_eV": -1.12, "work_of_separation_J_per_m2": 1.15, "shortest_distance_across_A": 2.23, "interface_dipole_eV": 2.8, "alignment": "staggered (type II), with the lower conduction edge in BiVO₄ and the higher valence edge in Ca₃VN₃"}, "standard_errors": {"valence_offset_eV": 0.2, "conduction_offset_eV": 0.2, "interface_dipole_eV": 0.2}, "definitions": {"valence_offset_eV": "The film's valence edge less the substrate's.", "conduction_offset_eV": "The film's conduction edge less the substrate's.", "work_of_separation_J_per_m2": "The energy to part the interface into two relaxed slabs, with the film still strained.", "shortest_distance_across_A": "The shortest distance between an atom of the substrate and one of the film.", "interface_dipole_eV": "How far joining raises the film's levels against the substrate's, from where a common vacuum level puts them.", "standard_errors": "Rough allowances for tied endings, a field in a slab, charge in r²SCAN's bands or a semimetal's gap on the k-mesh. They aren't statistical, and leave out the method's own error."}, "search": ["the learned potential PET-MAD, with D3's dispersion, relaxed 32 placings, and has a work of separation of 1.50 J/m² for this one", "Ca₃VN₃ ends, before relaxing and in one cell of its face, in Ca₂N₂, Ca₂V₂N₂ at 1.8 Å", "BiVO₄ ends, before relaxing and in one cell of its face, in O₂, BiV at 1.0 Å, O₂ at 1.9 Å, O₂ at 2.7 Å"], "other_endings": [], "bonding": "shortest distance across 2.23 Å (O–Ca, the film's atom first); contacts within 1.17 times their covalent radii and 0.7 Å of both atoms' shortest: O–Ca 9.6 per nm² at 2.23–2.33 Å, Bi–N 1.9 per nm² at 2.40 Å", "structure": {"cell_A": [[5.046, 0.0, 0.0], [0.0, 10.317, 0.0], [0.0, 0.0, 64.0]], "symbols": "Ca Ca N N Ca Ca V V N N N N Ca Ca Ca Ca N N Ca Ca V V N N N N Ca Ca Ca Ca N N Ca Ca V V N N N N Ca Ca Ca Ca N N Ca Ca V V N N N N Ca Ca Ca Ca N N Ca Ca V V N N N N Ca Ca Ca Ca N N Ca Ca V V N N N N Ca Ca O O Bi V O O O O V Bi O O O O Bi V O O O O V Bi O O O O Bi V O O O O V Bi O O O O Bi V O O O O V Bi O O O O Bi V O O O O V Bi O O O O Bi V O O O O V Bi O O O O Bi V O O O O V Bi O O O O Bi V O O O O V Bi O O", "substrate_atoms": 84, "positions_from_the_learned_potential_A": [[3.78, 1.05, 7.38], [1.25, 9.26, 7.39], [3.77, 9.15, 7.68], [1.25, 1.17, 7.67], [1.26, 6.21, 9.29], [3.78, 4.1, 9.3], [1.26, 2.07, 9.2], [3.78, 8.24, 9.2], [1.25, 3.87, 9.29], [3.77, 6.44, 9.29], [1.26, 1.3, 10.84], [3.78, 9.01, 10.85], [1.26, 9.14, 11.01], [3.78, 1.16, 11.01], [3.78, 6.37, 11.65], [1.26, 3.95, 11.65], [3.78, 3.89, 11.8], [1.25, 6.43, 11.8], [1.26, 1.12, 13.42], [3.78, 9.2, 13.42], [1.26, 7.19, 13.42], [3.78, 3.12, 13.42], [1.26, 9.01, 13.42], [3.78, 1.31, 13.42], [1.26, 6.44, 15.07], [3.78, 3.88, 15.07], [1.26, 3.97, 15.24], [3.78, 6.35, 15.24], [3.78, 1.19, 15.86], [1.26, 9.12, 15.86], [3.78, 9.03, 16.03], [1.26, 1.28, 16.03], [1.26, 6.28, 17.67], [3.78, 4.04, 17.67], [1.26, 2.03, 17.67], [3.78, 8.28, 17.67], [1.26, 3.85, 17.67], [3.78, 6.47, 17.67], [1.26, 1.28, 19.32], [3.78, 9.03, 19.32], [1.26, 9.12, 19.49], [3.78, 1.19, 19.49], [3.78, 6.35, 20.1], [1.26, 3.97, 20.1], [3.78, 3.88, 20.28], [1.26, 6.44, 20.28], [1.26, 1.12, 21.92], [3.78, 9.2, 21.92], [1.26, 7.19, 21.92], [3.78, 3.12, 21.92], [1.26, 9.01, 21.92], [3.78, 1.31, 21.92], [1.26, 6.44, 23.56], [3.78, 3.88, 23.56], [1.26, 3.97, 23.74], [3.78, 6.35, 23.74], [3.78, 1.19, 24.35], [1.26, 9.12, 24.35], [3.78, 9.03, 24.52], [1.26, 1.28, 24.52], [1.26, 6.28, 26.17], [3.78, 4.04, 26.17], [1.26, 2.03, 26.17], [3.78, 8.28, 26.17], [1.26, 3.85, 26.17], [3.78, 6.47, 26.17], [1.24, 1.19, 27.74], [3.77, 8.99, 27.78], [1.24, 9.07, 28.1], [3.75, 1.06, 27.9], [3.81, 6.51, 28.64], [1.31, 4.12, 28.63], [3.78, 3.91, 28.63], [1.29, 6.58, 28.87], [1.25, 1.14, 30.26], [3.76, 9.49, 30.98], [1.32, 7.28, 30.55], [4.01, 3.12, 30.21], [1.17, 9.05, 30.52], [3.65, 1.37, 30.2], [1.38, 6.38, 32.11], [0.6, 3.28, 30.65], [1.55, 4.1, 32.48], [3.94, 6.32, 32.35], [2.27, 2.6, 56.62], [0.74, 0.38, 56.62], [4.05, 9.21, 55.66], [1.52, 1.48, 55.66], [2.81, 0.59, 54.76], [0.25, 2.37, 54.73], [0.21, 10.07, 53.9], [2.84, 8.36, 53.89], [1.52, 9.2, 53.07], [4.05, 1.47, 52.92], [0.79, 8.12, 52.02], [2.25, 10.3, 52.02], [4.84, 0.45, 50.67], [3.25, 2.5, 50.67], [1.52, 9.21, 49.79], [4.04, 1.47, 49.59], [0.26, 2.37, 48.74], [2.77, 0.58, 48.74], [2.77, 8.31, 47.95], [0.26, 10.11, 47.96], [4.04, 9.21, 47.11], [1.51, 1.48, 46.9], [3.25, 10.23, 46.03], [4.84, 8.19, 46.03], [2.31, 2.49, 44.69], [0.72, 0.45, 44.68], [4.04, 9.21, 43.8], [1.52, 1.47, 43.6], [2.79, 0.58, 42.76], [0.25, 2.37, 42.75], [0.25, 10.11, 41.97], [2.79, 8.32, 41.97], [1.52, 9.21, 41.12], [4.04, 1.47, 40.92], [0.72, 8.19, 40.04], [2.31, 10.23, 40.04], [4.78, 0.41, 38.52], [3.38, 2.66, 38.6], [1.46, 9.21, 38.03], [3.97, 1.52, 37.53], [0.34, 2.36, 36.69], [2.51, 0.62, 37.03], [2.39, 8.74, 35.45], [4.82, 10.24, 35.6], [3.84, 9.2, 34.6], [1.47, 1.3, 35.16], [3.41, 10.04, 33.23], [4.55, 7.72, 34.06], [2.27, 7.75, 56.62], [0.74, 5.54, 56.62], [4.05, 4.05, 55.66], [1.52, 6.64, 55.66], [2.81, 5.75, 54.76], [0.25, 7.52, 54.73], [0.21, 4.91, 53.9], [2.84, 3.2, 53.89], [1.52, 4.05, 53.07], [4.05, 6.63, 52.92], [0.79, 2.96, 52.02], [2.25, 5.14, 52.02], [4.84, 5.61, 50.67], [3.25, 7.65, 50.67], [1.52, 4.05, 49.79], [4.04, 6.63, 49.59], [0.26, 7.53, 48.74], [2.77, 5.74, 48.74], [2.77, 3.15, 47.95], [0.26, 4.95, 47.96], [4.04, 4.05, 47.11], [1.51, 6.64, 46.9], [3.25, 5.07, 46.03], [4.84, 3.03, 46.03], [2.31, 7.65, 44.69], [0.72, 5.61, 44.68], [4.04, 4.05, 43.8], [1.52, 6.63, 43.6], [2.79, 5.74, 42.76], [0.25, 7.53, 42.75], [0.25, 4.95, 41.97], [2.79, 3.16, 41.97], [1.52, 4.05, 41.12], [4.04, 6.63, 40.92], [0.72, 3.03, 40.04], [2.31, 5.07, 40.04], [4.83, 5.54, 38.62], [3.29, 7.76, 38.56], [1.5, 4.11, 37.95], [4.03, 6.61, 37.57], [0.2, 7.55, 36.71], [2.68, 5.83, 36.77], [2.98, 2.93, 35.87], [0.16, 4.97, 35.9], [4.22, 3.84, 35.03], [1.38, 6.76, 34.97], [3.34, 4.75, 33.88], [0.25, 2.91, 34.04]], "relaxed_positions_A": [[3.78, 1.05, 7.38], [1.25, 9.26, 7.39], [3.77, 9.15, 7.68], [1.25, 1.17, 7.67], [1.26, 6.21, 9.29], [3.78, 4.1, 9.3], [1.26, 2.07, 9.2], [3.78, 8.24, 9.2], [1.25, 3.87, 9.29], [3.77, 6.44, 9.29], [1.26, 1.3, 10.84], [3.78, 9.01, 10.85], [1.26, 9.14, 11.01], [3.78, 1.16, 11.01], [3.78, 6.37, 11.65], [1.26, 3.95, 11.65], [3.78, 3.89, 11.8], [1.25, 6.43, 11.8], [1.26, 1.12, 13.42], [3.78, 9.2, 13.42], [1.26, 7.19, 13.42], [3.78, 3.12, 13.42], [1.26, 9.01, 13.42], [3.78, 1.31, 13.42], [1.26, 6.44, 15.07], [3.78, 3.88, 15.07], [1.26, 3.97, 15.24], [3.78, 6.35, 15.24], [3.78, 1.19, 15.86], [1.26, 9.12, 15.86], [3.78, 9.03, 16.03], [1.26, 1.28, 16.03], [1.26, 6.28, 17.67], [3.78, 4.04, 17.67], [1.26, 2.03, 17.67], [3.78, 8.28, 17.67], [1.26, 3.85, 17.67], [3.78, 6.47, 17.67], [1.26, 1.28, 19.32], [3.78, 9.03, 19.32], [1.26, 9.12, 19.49], [3.78, 1.19, 19.49], [3.78, 6.35, 20.1], [1.26, 3.97, 20.1], [3.78, 3.88, 20.28], [1.26, 6.44, 20.28], [1.26, 1.12, 21.92], [3.78, 9.2, 21.92], [1.26, 7.19, 21.92], [3.78, 3.12, 21.92], [1.26, 9.01, 21.92], [3.78, 1.31, 21.92], [1.26, 6.44, 23.56], [3.78, 3.88, 23.56], [1.26, 3.97, 23.74], [3.78, 6.35, 23.74], [3.78, 1.19, 24.35], [1.26, 9.12, 24.35], [3.78, 9.03, 24.52], [1.26, 1.28, 24.52], [1.26, 6.28, 26.17], [3.78, 4.04, 26.17], [1.26, 2.03, 26.17], [3.78, 8.28, 26.17], [1.26, 3.85, 26.17], [3.78, 6.47, 26.17], [1.24, 1.2, 27.76], [3.78, 8.98, 27.8], [1.26, 9.04, 28.12], [3.77, 1.06, 27.9], [3.81, 6.52, 28.66], [1.31, 4.11, 28.64], [3.77, 3.95, 28.7], [1.29, 6.6, 28.97], [1.26, 1.14, 30.26], [3.78, 9.48, 30.96], [1.32, 7.28, 30.64], [4.02, 3.12, 30.25], [1.21, 9.04, 30.57], [3.68, 1.37, 30.21], [1.35, 6.36, 32.29], [0.64, 3.29, 30.67], [1.5, 4.0, 32.56], [3.91, 6.25, 32.32], [2.27, 2.59, 56.49], [0.74, 0.37, 56.5], [4.05, 9.21, 55.54], [1.52, 1.47, 55.53], [2.81, 0.58, 54.64], [0.25, 2.36, 54.61], [0.21, 10.06, 53.78], [2.84, 8.35, 53.77], [1.52, 9.2, 52.95], [4.05, 1.47, 52.8], [0.79, 8.12, 51.9], [2.25, 10.29, 51.9], [4.84, 0.45, 50.55], [3.25, 2.49, 50.54], [1.52, 9.21, 49.67], [4.04, 1.47, 49.46], [0.26, 2.36, 48.61], [2.77, 0.57, 48.62], [2.77, 8.31, 47.83], [0.26, 10.1, 47.84], [4.04, 9.21, 46.99], [1.51, 1.47, 46.78], [3.25, 10.23, 45.91], [4.84, 8.19, 45.91], [2.31, 2.49, 44.56], [0.72, 0.45, 44.56], [4.04, 9.21, 43.68], [1.52, 1.47, 43.48], [2.79, 0.58, 42.64], [0.25, 2.37, 42.63], [0.25, 10.1, 41.85], [2.79, 8.31, 41.85], [1.52, 9.2, 41.0], [4.04, 1.47, 40.8], [0.72, 8.19, 39.92], [2.31, 10.23, 39.92], [4.78, 0.43, 38.47], [3.35, 2.65, 38.58], [1.41, 9.19, 37.88], [3.95, 1.54, 37.47], [0.28, 2.39, 36.58], [2.47, 0.65, 36.98], [2.36, 8.88, 35.32], [4.86, 10.21, 35.63], [3.87, 9.21, 34.57], [1.46, 1.29, 35.08], [3.56, 10.08, 33.2], [4.46, 7.65, 34.02], [2.27, 7.75, 56.49], [0.74, 5.53, 56.5], [4.05, 4.05, 55.54], [1.52, 6.63, 55.53], [2.81, 5.74, 54.64], [0.25, 7.52, 54.61], [0.21, 4.9, 53.78], [2.84, 3.19, 53.77], [1.52, 4.04, 52.95], [4.05, 6.63, 52.8], [0.79, 2.96, 51.9], [2.25, 5.13, 51.9], [4.84, 5.61, 50.55], [3.25, 7.65, 50.54], [1.52, 4.05, 49.67], [4.04, 6.63, 49.46], [0.26, 7.52, 48.61], [2.77, 5.73, 48.62], [2.77, 3.15, 47.83], [0.26, 4.94, 47.84], [4.04, 4.05, 46.99], [1.51, 6.63, 46.78], [3.25, 5.07, 45.91], [4.84, 3.03, 45.91], [2.31, 7.65, 44.56], [0.72, 5.61, 44.56], [4.04, 4.05, 43.68], [1.52, 6.63, 43.48], [2.79, 5.73, 42.64], [0.25, 7.52, 42.63], [0.25, 4.95, 41.85], [2.79, 3.15, 41.85], [1.52, 4.05, 41.0], [4.04, 6.62, 40.8], [0.72, 3.03, 39.92], [2.31, 5.07, 39.92], [4.87, 5.56, 38.55], [3.23, 7.73, 38.54], [1.56, 4.13, 37.73], [4.03, 6.63, 37.52], [0.14, 7.56, 36.63], [2.79, 5.78, 36.66], [2.89, 2.98, 35.88], [0.32, 4.94, 35.67], [4.22, 3.79, 35.01], [1.38, 6.78, 34.66], [3.36, 4.66, 33.79], [0.12, 2.76, 33.95]], "largest_force_eV_per_A": 0.055}, "notes_on_the_results": {"warnings": ["In r²SCAN's narrower gaps the two crystals' bands overlap, so charge that passes between them may make the offsets too small.", "The joined cell has rearranged, moving an atom of N in Ca₃VN₃ by 2.4 Å, and another search could end elsewhere.", "The comparison with measurements had no search of the whole zone, and took every spin–orbit shift from r²SCAN, so it doesn't test how the edges of BiVO₄ are found here."]}, "run_times": ["structure search with the learned potential PET-MAD and D3 (180 atoms): 747 s on 16 vCPUs (AMD EPYC).", "r²SCAN+rVV10 potentials and edges of a bulk crystal in our DFT code, 2 runs (14 to 24 atoms): 5 to 9 s each on 16 vCPUs (AMD EPYC).", "HSE06 band edges of a bulk crystal in our DFT code (14 atoms): 10 s on 16 vCPUs (AMD EPYC).", "HSE06 band edges of a bulk crystal in our DFT code (24 atoms): 12 s on 60 vCPUs (AMD EPYC).", "r²SCAN+rVV10 relaxation of a slab in our DFT code, 3 runs (84 to 180 atoms): 101 to 1,410 s each on 16 vCPUs (AMD EPYC, Intel Xeon).", "r²SCAN+rVV10 single point of a slab in our DFT code, 3 runs (84 to 180 atoms): 37 to 343 s each on 16 vCPUs (AMD EPYC, Intel Xeon).", "HSE06 band edges of Ca₃VN₃, at listed points and over the zone, in our DFT code (14 atoms): 16 s on 16 vCPUs (AMD EPYC).", "HSE06 band edges of BiVO₄, at listed points and over the zone, in our DFT code (24 atoms): 27 s on 16 vCPUs (AMD EPYC).", "HSE06 band edges of BiVO₄ over the zone, without and with spin–orbit coupling, each started from r²SCAN, in our DFT code (24 atoms): 334 s on 16 vCPUs (Intel Xeon)."]}